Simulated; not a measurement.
{"property": "nucleation of a metal on a surface: a small cluster, flat against heaped", "metal": "Al", "atoms": 3, "substrate": "bare GaN(10-10)", "series": ["Al clusters on bare GaN(10-10), by the number of atoms", "Clusters of 3 atoms on bare GaN(10-10), by the metal", "Clusters of 3 Al atoms, by the substrate"], "slab": "The slab was cut from the bulk crystal, with 4 bilayers and a bare, relaxed back. The lowest 2 are held. Its cell has 96 atoms.", "method": "Plane-wave PAW DFT, with a dipole correction, a 2×2 k-mesh and 0.03 eV of Gaussian smearing, from which the energies are extrapolated to none. r²SCAN+rVV10 (cutoff 510 eV) chose the structures. PBEsol (510 eV) and rev-vdW-DF2 (510 eV) relaxed those again wherever they give a value, with no wider search. All are on r²SCAN+rVV10's lattice. In the DFT code each final energy had a search for lower electronic states with collinear spins, which doesn't try every magnetic order. There is no spin–orbit, zero-point or thermal term, and no vibrations were calculated. The free atom is in each method's lowest state, which needn't be the real atom's.", "search": "The learned potentials PET-MAD-S v1.6.0 and PET-OMat-S v1.0.0 (with D3) and a third one relaxed 370 random, grown and altered starts, and any that split or came within 4.3 Å of its periodic image was dropped. r²SCAN+rVV10 at 450 eV on a 1×1 k-mesh shifted off Γ began to relax 15 of their low structures, and went on with 5, of which 3 had the full settings. A potential also chose some of the relaxations' steps, but every structure here ends on DFT's own forces (at most 0.06 eV/Å, or 0.08 in the other relaxed methods).", "definitions": "A cluster is heaped if an atom sits on top of others, or stands over 1.2 Å above one and clearly further from the slab, so an upright one counts. Any other is called flat, and can be tilted, puckered or even three-dimensional. Either may be a saddle. One under which a bond of the slab has parted counts apart, as reacted. Reactions, alloying and defects weren't searched for. But for their difference, the energies are of the lower of flat and heaped, and a positive binding is a gain.", "known_errors": "This method missed our own marks against measurements. In r²SCAN+rVV10, dimers' binding on metals had a median error of 47% (0.09 eV; always guessing the measured median gives 34%), too strong in 6 of 14, with the right sign in 10 of 11 changes over 0.1 eV. Lone atoms' binding, nearly all on metals, had a median error of 26% (0.53 eV; always guessing the measured median gives 15%), too strong in 21 of 26, with the right sign in 48 of 62 changes over 0.1 eV. Whether the flat cluster of six is the lower gave the observed wetting in 50 of 59 pairs, and wrongly said 'wets' in 9 and 'does not wet' in 0, while guessing that metals alone are wetted gets 50. No nitride, silica or passivated face was among these. A search of twice the effort from another seed, on 25 random pairs of this sort, ended over 0.1 eV lower for 8 of 129 structures and as much higher for 1 (by at most 1.2 eV, or 11% of that one's binding against free atoms). It found 6 forms that the first hadn't, and missed 3. With a denser mesh (and a metal one layer thicker) or a wider sheet, the binding per atom of 12 clusters of four against free atoms moved by at most 0.09 eV (2%). Heaped less flat moved by at most 0.11 eV (10% of its mean size), but for one case whose new search missed the lowest heap, by 2.0 eV.", "doubts": ["Some of these results are doubtful; see the notes after them."], "energies_eV": {"heaped less flat, for the whole cluster (positive if flat is lower)": {"r²SCAN+rVV10": 1.17, "PBEsol": 1.05, "rev-vdW-DF2": 1.11}, "binding per atom, against lone adatoms": {"r²SCAN+rVV10": 0.43, "PBEsol": 0.52, "rev-vdW-DF2": 0.38}, "binding of the last atom, against a lone adatom": {"r²SCAN+rVV10": 0.66, "PBEsol": 0.75, "rev-vdW-DF2": 0.54}, "energy per atom over the bulk metal": {"r²SCAN+rVV10": 0.22, "PBEsol": 0.33, "rev-vdW-DF2": 0.07}, "binding per atom, against free atoms": {"r²SCAN+rVV10": 3.52, "PBEsol": 3.48, "rev-vdW-DF2": 3.28}}, "agreement_on_the_sign": {"heaped less flat, for the whole cluster (positive if flat is lower)": "all 3 methods agree", "binding per atom, against lone adatoms": "all 3 methods agree"}, "structures_in_r²SCAN+rVV10": {"surface_cell_ang": [[10.85, 0.0], [-4.94, 9.09]], "flat": {"shape": "a line", "raised_atoms": 0, "distances_between_neighbours_ang": [2.65, 2.65], "each_atom's_nearest_in_the_slab_ang": ["N 1.95", "N 1.94", "N 1.94"], "heights_over_the_clean_slab's_highest_atom_but_H_ang": [1.68, 1.53, 1.53], "largest_move_of_a_slab_atom_but_H_ang": 0.47, "atoms'_Hirshfeld_moments_muB": [0.3, 0.1, 0.1], "moment_of_the_cell_muB": 1.0, "highest_filled_and_lowest_empty_level_on_the_mesh_from_the_vacuum_eV": [-4.41, -3.63], "binding_within_the_cluster_lifted_off_and_frozen_eV": 3.42, "binding_of_that_frozen_cluster_to_the_slab_eV": 7.13, "distance_to_its_periodic_image_ang": 6.7, "atoms_from_its_middle_ang": ["Al 0.12 -0.21 0.10", "Al -2.36 -1.14 -0.05", "Al 2.25 1.36 -0.05"], "nearest_slab_atoms_ang": ["N -2.25 -2.44 -1.49", "N 3.27 0.56 -1.49", "N 0.55 -1.01 -1.62", "Ga -3.86 0.38 -1.36", "Ga 1.79 3.44 -1.36", "Ga 1.60 0.36 -2.56", "Ga -1.18 -1.15 -2.56", "Ga -1.02 1.88 -1.57", "N -2.11 0.51 -2.48", "N 0.72 2.05 -2.48", "Ga -4.03 -2.71 -2.39", "Ga 4.47 1.90 -2.39", "Ga 1.43 -2.63 -1.87"]}, "heaped": {"shape": "planar", "raised_atoms": 1, "distances_between_neighbours_ang": [2.62, 2.66, 2.67], "each_atom's_nearest_in_the_slab_ang": ["N 1.90", "N 1.90", "Ga 2.94"], "heights_over_the_clean_slab's_highest_atom_but_H_ang": [1.54, 1.7, 2.89], "largest_move_of_a_slab_atom_but_H_ang": 0.45, "bader_charge_e": 1.79, "atoms'_Hirshfeld_moments_muB": [0.1, 0.5, 0.0], "moment_of_the_cell_muB": 1.0, "highest_filled_and_lowest_empty_level_on_the_mesh_from_the_vacuum_eV": [-4.63, -3.99], "binding_within_the_cluster_lifted_off_and_frozen_eV": 4.1, "binding_of_that_frozen_cluster_to_the_slab_eV": 5.27, "distance_to_its_periodic_image_ang": 8.4, "atoms_from_its_middle_ang": ["Al 1.44 0.25 -0.50", "Al -0.73 -1.29 -0.34", "Al -0.71 1.04 0.84"], "nearest_slab_atoms_ang": ["N -0.37 -2.12 -2.02", "N 2.39 -0.56 -1.94", "Ga 0.84 2.32 -1.92", "Ga 0.67 -0.74 -3.00", "Ga -1.85 0.81 -1.86", "N -0.20 0.95 -2.99", "Ga -2.13 -2.31 -2.91", "Ga 3.55 0.78 -2.88", "Ga 0.51 -3.74 -2.31"]}}, "lone_adatom": {"binding_against_the_free_atom_eV": {"r²SCAN+rVV10": 3.09, "PBEsol": 2.95, "rev-vdW-DF2": 2.9}, "in_r²SCAN+rVV10": {"each_atom's_nearest_in_the_slab_ang": ["N 1.90"], "heights_over_the_clean_slab's_highest_atom_but_H_ang": [1.66], "largest_move_of_a_slab_atom_but_H_ang": 0.45, "bader_charge_e": 0.93, "atoms'_Hirshfeld_moments_muB": [0.6], "moment_of_the_cell_muB": 1.0, "highest_filled_and_lowest_empty_level_on_the_mesh_from_the_vacuum_eV": [-4.51, -3.88]}}, "free_atom's_unpaired_electrons": {"r²SCAN+rVV10": 1.0, "PBEsol": 1.0, "rev-vdW-DF2": 1.0, "HSE06+D3(BJ)": 1.0}, "bulk_metal_cohesive_energy_eV": {"r²SCAN+rVV10": 3.74, "PBEsol": 3.81, "rev-vdW-DF2": 3.35}, "clean_slab_in_r²SCAN+rVV10": {"band_edges_from_the_vacuum_on_a_2x2_mesh_through_Gamma_eV": [-5.87, -3.91]}, "other_runs": "Those of the lone adatom, the clean slab and the other references are in this pair's record of two atoms, and each smaller cluster's in its own.", "notes_on_the_results": {"doubts": ["The lone adatom is only metastable. A separate search found one that stretches or opens a bond of the surface, and is more strongly bound by 1.69 eV in r²SCAN+rVV10 (35% of its binding).", "The program questioned the state or energy of the flat cluster in r²SCAN+rVV10 (unconfirmed_state)."]}, "run_times": ["relaxations with a learned potential, and not DFT, 4 runs (99 atoms): 1 to 5 s each on one shared H100.", "search for a cluster's structures on the learned potential PET-MAD-S v1.6.0 (99 atoms): 413 s on 8 vCPUs (AMD EPYC).", "search for a cluster's structures on the learned potential PET-OMat-S v1.0.0 (99 atoms): 423 s on 8 vCPUs (AMD EPYC).", "r²SCAN+rVV10 points of a first look at a cluster, in the DFT code, 10 runs (99 atoms): 106 to 296 s each on 8 vCPUs (AMD EPYC 9755).", "r²SCAN+rVV10 points of a first look at a cluster (first steps chosen on PET-MAD-S v1.6.0, corrected to them), in the DFT code, 2 runs (99 atoms): 142 to 194 s each on 8 vCPUs (AMD EPYC 9755).", "r²SCAN+rVV10 points of a first look at a cluster (first steps chosen on PET-OMat-S v1.0.0, corrected to them), in the DFT code, 3 runs (99 atoms): 155 to 204 s each on 8 vCPUs (AMD EPYC 9755).", "r²SCAN+rVV10 points that relax a cluster (first steps chosen on PET-OMat-S v1.0.0, corrected to them), in the DFT code (99 atoms): 147 s on 8 vCPUs (AMD EPYC 9755).", "r²SCAN+rVV10 points that relax a cluster, in the DFT code, 3 runs (99 atoms): 75 to 152 s each on 8 vCPUs (AMD EPYC 9755, Intel Xeon).", "r²SCAN+rVV10 points that relax a cluster (first steps chosen on PET-MAD-S v1.6.0, corrected to them), in the DFT code (99 atoms): 868 s on 8 vCPUs (AMD EPYC 9755).", "r²SCAN+rVV10 points that relax a cluster, with the search for lower states (first steps chosen on PET-OMat-S v1.0.0, corrected to them), in the DFT code (99 atoms): 767 s on 16 vCPUs (Intel Xeon).", "r²SCAN+rVV10 points that relax a cluster, with the search for lower states, in the DFT code, 2 runs (99 atoms): 289 to 296 s each on 16 vCPUs (AMD EPYC, Intel Xeon).", "PBEsol points that relax a cluster, with the search for lower states (first steps chosen on PET-OMat-S v1.0.0, corrected to them), in the DFT code (99 atoms): 767 s on 16 vCPUs (Intel Xeon).", "rev-vdW-DF2 points that relax a cluster, with the search for lower states (first steps chosen on PET-OMat-S v1.0.0, corrected to them), in the DFT code (99 atoms): 723 s on 16 vCPUs (AMD EPYC 9755).", "r²SCAN+rVV10 single points of a cluster lifted off its slab, with the search for lower states, in the DFT code, 2 runs (3 atoms): 171 to 232 s each on 8 vCPUs (AMD EPYC 9755).", "PBEsol points that relax a cluster, with the search for lower states, in the DFT code (99 atoms): 143 s on 16 vCPUs (AMD EPYC).", "rev-vdW-DF2 points that relax a cluster, with the search for lower states, in the DFT code (99 atoms): 193 s on 16 vCPUs (AMD EPYC)."]}